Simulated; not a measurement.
{"series": "Paramagnetic Cr as an interstitial, at the charge +1, with S = 5/2", "what_changes": "the host or the site, and with them perhaps the atom that holds the spin", "about": "These values are gathered from the members' own records, and the series may have further members that aren't given here. A pair of members is compared in the methods that have both. The methods disagree on it if two put it in opposite orders, each by more than any stated margin, and it's otherwise too close to tell if one is within that margin. Signs are counted likewise. A percentage is null where the mean size is within the margin. Agreement between methods doesn't show that they're right.", "quantities": [{"quantity": "the isotropic hyperfine coupling of ⁵³Cr, in MHz", "methods_and_checks": ["These are calculated by DFT in VASP, in HSE06, a dielectric-dependent PBE0, r²SCAN and PBEsol, all at HSE06's static structure, with no spin–orbit coupling. Even in the hybrids, a small isotropic part can be off by tens of per cent or more for that reason, as each record's tests on radicals show. Each cell has one k-point. For the same spin density a coupling goes as 1/S. Against measured couplings, HSE06's median error in size was 7% for nuclei other than transition-metal guests' own, which passed our check, and 39% for those, which missed it: d³ and d⁵ ions were too small, and the d⁷ and d⁸ ions of Co, Ni and Cu too large."], "members": [{"member": "Cr_i(+1) in SiGe, ordered as zinc blende (the real alloy is random)", "HSE06": 18.7, "DD-PBE0": 15.9, "PBEsol": 14.8}, {"member": "Cr_i(+1) in germanium", "HSE06": 19.3, "DD-PBE0": 15.9, "PBEsol": 15.3}, {"member": "Cr_i(+1) in silicon", "HSE06": 17.8, "DD-PBE0": 15.3, "PBEsol": 14.0}]}, {"quantity": "the net spin in the space that is nearer to the guest than to any other atom, in electrons", "methods_and_checks": ["These are calculated by DFT in VASP, in HSE06, a dielectric-dependent PBE0, r²SCAN and PBEsol, all at HSE06's static structure, with no spin–orbit coupling. Even in the hybrids, a small isotropic part can be off by tens of per cent or more for that reason, as each record's tests on radicals show. Each cell has one k-point. For the same spin density a coupling goes as 1/S. Against measured couplings, HSE06's median error in size was 7% for nuclei other than transition-metal guests' own, which passed our check, and 39% for those, which missed it: d³ and d⁵ ions were too small, and the d⁷ and d⁸ ions of Co, Ni and Cu too large."], "members": [{"member": "Cr_i(+1) in SiGe, ordered as zinc blende (the real alloy is random)", "HSE06": 4.096, "DD-PBE0": 3.843, "r²SCAN": 3.914, "PBEsol": 3.544}, {"member": "Cr_i(+1) in germanium", "HSE06": 4.228, "DD-PBE0": 3.998, "r²SCAN": 4.085, "PBEsol": 3.822}, {"member": "Cr_i(+1) in silicon", "HSE06": 3.964, "DD-PBE0": 3.682, "r²SCAN": 3.732, "PBEsol": 3.28}], "agreement": {"margin": 0.02, "all methods": {"on_each_member's_sign": {"agree": 3, "disagree": 0}, "on_each_pair's_order": {"agree": 3, "disagree": 0}}, "DD-PBE0 against HSE06": {"on_each_member's_sign": {"agree": 3, "disagree": 0}, "on_each_pair's_order": {"agree": 3, "disagree": 0}, "mean_difference": -0.255, "mean_absolute_difference_as_percent_of_the_mean_size": 6.2, "mean_absolute_difference_in_changes_between_members_as_percent_of_their_mean_size": 19.7}, "r²SCAN against HSE06": {"on_each_member's_sign": {"agree": 3, "disagree": 0}, "on_each_pair's_order": {"agree": 3, "disagree": 0}, "mean_difference": -0.186, "mean_absolute_difference_as_percent_of_the_mean_size": 4.5, "mean_absolute_difference_in_changes_between_members_as_percent_of_their_mean_size": 33.7}, "PBEsol against HSE06": {"on_each_member's_sign": {"agree": 3, "disagree": 0}, "on_each_pair's_order": {"agree": 3, "disagree": 0}, "mean_difference": -0.547, "mean_absolute_difference_as_percent_of_the_mean_size": 13.4, "mean_absolute_difference_in_changes_between_members_as_percent_of_their_mean_size": 105.3}}}]}